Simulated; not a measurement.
{"material": "P4₂/mnm FeGa₃(001) on C2/c Li₃TaO₄(001)", "family": "junctions of semiconductors and insulators", "design": {"substrate": "Li3TaO4", "film": "FeGa3", "fit": 1}, "method": "One abrupt interface between two stoichiometric slabs in vacuum, at 0 K, with the film strained to the substrate. Indices are on the axes of each space group's standard setting. Each crystal was relaxed beforehand in r²SCAN+rVV10 in VASP. The learned potential PET-MAD ranked its faces and endings, and with D3 chose the arrangement, and but for magnetic metals and some other magnets set the film's thinning and inner displacements and each slab's far face, which DFT holds as they are. r²SCAN+rVV10 in our DFT code (PAW, 480 eV, dipole correction) relaxed up to 6 Å on each side of the interface, and the same atoms of each slab alone, for up to three pairs of endings. The values are those of the pair with the highest work of separation less the cost of its two cuts, which is the potential's less what the bare slabs gain in DFT. Band edges are those of the unstrained bulk crystals in HSE06, plus any spin–orbit shift from r²SCAN in VASP, lined up by the atoms' potentials in each slab's middle, and followed to the interface along any field there.", "check_against_measurements": {"summary": "The valence offsets were compared with published measurements on 103 pairs, whatever face was measured, and the conduction offsets on 40, many of them derived from measured gaps. They were 0.91 and 0.93 eV off (root mean square). Half of the valence offsets were within 0.38 eV, but 19 missed by over 1 eV, and the worst by 3.9 eV. Sorted afterwards, those with a face that is said to be made neutral by a partly filled plane, or with a warning of a field, did no better than predicting no change, and those with a gap of over 6 eV were about 1.2 eV off. The work and the dipole are unchecked. About a fifth of the library was added after this comparison: most of its magnets, ordered alloys and semimetals, every crystal of over 24 atoms, and those with Pr, Nd or a noble gas.", "properties": {"valence offset": {"bar": "missed, with a mean error in a change of 0.92 eV, against a bar of 0.35 and 1.76 for predicting no change", "least_change_taken_as_resolved": "0.95 eV"}, "conduction offset": {"bar": "missed, with a mean error in a change of 0.70 eV, against a bar of 0.35 and 1.42 for predicting no change", "least_change_taken_as_resolved": "0.95 eV"}}}, "warnings": ["Only those faces of Li₃TaO₄ that have small cells were tried, so it may have one of lower energy.", "Nothing tests how far the two crystals would react in time, or whether this interface could be grown. Other faces, endings or oxygen contents can give very different values."], "caution": "Some of these results are doubtful; see the notes after them.", "substrate": {"formula": "Li3TaO4", "space_group": "C2/c", "lattice_lengths_A": [8.431, 8.459, 9.246], "face": "(001)", "cells_in_the_ending": 1, "outer_planes_before_relaxing": "Li₃TaO₄, Li₃TaO₄ at 2.2 Å", "on_the_relaxed_bare_face": "each element's outermost atom lies at a depth of 0.0 Å for O, 0.2 Å for Li and 0.6 Å for Ta", "hse06_gap_eV": 6.16, "r2scan_rvv10_gap_without_spin_orbit_coupling_eV": 5.12, "spin_orbit_coupling_included": true, "bare_ionisation_energy_eV": 7.78, "bare_electron_affinity_eV": 1.62}, "film": {"formula": "FeGa3", "space_group": "P4_2/mnm", "lattice_lengths_A": [6.168, 6.168, 6.461], "face": "(001)", "cells_in_the_ending": 1, "outer_planes_before_relaxing": "Ga₂, Fe₂Ga₂ at 1.7 Å (the cut goes through a plane of Ga₄, and leaves it partly filled, with Ga₂)", "on_the_relaxed_bare_face": "each element's outermost atom lies at a depth of 0.0 Å for Ga and 1.4 Å for Fe", "note": "The lattice lengths are the unstrained crystal's, and the bare levels the strained film's.", "hse06_gap_eV": 0.92, "r2scan_rvv10_gap_without_spin_orbit_coupling_eV": 0.58, "spin_orbit_coupling_included": true, "bare_ionisation_energy_eV": 4.62, "bare_electron_affinity_eV": 3.69}, "fit": "1 cell of FeGa₃(001) on 1 of Li₃TaO₄(001), with [100] along [1-10], in 35.7 Å² and 136 atoms; the film is strained by −3.0% and −3.3% in the plane and +3.6% along its normal", "values": {"valence_offset_eV": 3.78, "conduction_offset_eV": -1.45, "work_of_separation_J_per_m2": 0.95, "shortest_distance_across_A": 1.9, "interface_dipole_eV": 0.62, "alignment": "straddling (type I), with the lower conduction edge in FeGa₃ and the higher valence edge in FeGa₃"}, "standard_errors": {}, "definitions": {"valence_offset_eV": "The film's valence edge less the substrate's.", "conduction_offset_eV": "The film's conduction edge less the substrate's.", "work_of_separation_J_per_m2": "The energy to part the interface into two relaxed slabs, with the film still strained.", "shortest_distance_across_A": "The shortest distance between an atom of the substrate and one of the film.", "interface_dipole_eV": "How far joining raises the film's levels against the substrate's, from where a common vacuum level puts them."}, "search": ["the learned potential PET-MAD, with D3's dispersion, relaxed 80 placings of 4 pairs of endings, and has a work of separation of 1.03 J/m² for this one", "Li₃TaO₄ ends, before relaxing and in one cell of its face, in Li₃TaO₄, Li₃TaO₄ at 2.2 Å", "FeGa₃ ends, before relaxing and in one cell of its face, in Ga₂, Fe₂Ga₂ at 1.7 Å (the cut goes through a plane of Ga₄, and leaves it partly filled, with Ga₂)"], "other_endings": ["in the same DFT with Li₃TaO₄ ending in Li₃TaO₄, Li₃TaO₄ at 2.1 Å and FeGa₃ ending in another arrangement of the same planes, which ranks 0.15 J/m² behind: valence offset +2.69 eV, conduction offset −2.55 eV, dipole −0.15 eV and work of separation 0.86 J/m², with a bare ionisation energy of 7.66 eV for Li₃TaO₄, a bare ionisation energy of 4.82 eV for FeGa₃ and Ga–O nearest across (its joined cell's furthest atom, of Ta, moved 0.61 Å; less sure, for next to no gap in the joined cell and states deep in a bare slab's gap)", "in the same DFT with Li₃TaO₄ ending in Li₃TaO₄, Li₃TaO₄ at 2.1 Å, which ranks 0.16 J/m² behind: valence offset +3.85 eV, conduction offset −1.39 eV, dipole +0.80 eV and work of separation 0.79 J/m², with a bare ionisation energy of 7.66 eV for Li₃TaO₄ and Ga–O nearest across (its joined cell's furthest atom, of Ga, moved 0.60 Å; less sure, for states deep in a bare slab's gap)"], "bonding": "shortest distance across 1.90 Å (Ga–O, the film's atom first); contacts within 1.17 times their covalent radii and 0.7 Å of both atoms' shortest: Ga–O 2.8 per nm² at 1.90 Å, Ga–Ta 2.8 per nm² at 2.81 Å", "structure": {"cell_A": [[5.971, 0.0, 0.0], [-0.02, 5.971, 0.0], [0.0, 0.0, 57.6]], "symbols": "Li O O Li Ta O Li O O Li O Ta Li O O Li Li O O Li Ta O Li O O Li O Ta Li O O Li Li O O Li Ta O Li O O Li O Ta Li O O Li Li O O Li Ta O Li O O Li O Ta Li O O Li Li O O Li Ta O Li O O Li O Ta Li O O Li Ga Ga Fe Fe Ga Ga Ga Ga Ga Ga Fe Fe Ga Ga Ga Ga Ga Ga Fe Fe Ga Ga Ga Ga Ga Ga Fe Fe Ga Ga Ga Ga Ga Ga Fe Fe Ga Ga Ga Ga Ga Ga Fe Fe Ga Ga Ga Ga Ga Ga Fe Fe Ga Ga Ga Ga", "substrate_atoms": 80, "positions_from_the_learned_potential_A": [[0.89, 2.08, 6.84], [2.51, 0.97, 6.68], [5.02, 3.64, 6.63], [0.33, 5.12, 6.91], [3.94, 2.14, 7.11], [5.27, 0.81, 7.04], [3.65, 5.22, 6.88], [2.32, 3.66, 7.12], [3.72, 2.32, 8.99], [2.14, 0.74, 8.96], [0.76, 5.15, 8.98], [2.02, 3.76, 9.02], [5.52, 0.72, 9.06], [0.84, 2.29, 9.11], [3.63, 5.14, 9.15], [5.2, 3.75, 9.2], [3.7, 2.26, 11.05], [2.34, 3.82, 11.01], [5.17, 0.67, 11.05], [0.76, 2.0, 11.1], [3.71, 5.43, 11.11], [2.32, 0.7, 11.17], [0.73, 5.32, 11.22], [5.14, 3.83, 11.21], [3.8, 5.13, 13.07], [2.24, 3.65, 13.08], [0.67, 2.3, 13.12], [5.22, 3.53, 13.16], [2.23, 1.01, 13.17], [3.79, 2.3, 13.22], [0.64, 5.15, 13.26], [5.23, 0.73, 13.27], [3.73, 5.22, 15.13], [5.3, 3.83, 15.13], [2.18, 0.68, 15.17], [3.47, 2.25, 15.22], [0.94, 5.23, 15.23], [2.18, 3.81, 15.28], [0.83, 2.24, 15.31], [5.33, 0.67, 15.32], [0.63, 5.31, 17.19], [5.13, 3.74, 17.2], [3.78, 2.17, 17.23], [5.02, 0.75, 17.28], [2.48, 3.73, 17.29], [3.77, 5.29, 17.34], [0.66, 2.15, 17.38], [2.22, 0.76, 17.38], [0.72, 5.24, 19.24], [5.32, 0.83, 19.25], [2.16, 3.68, 19.29], [3.73, 4.97, 19.34], [0.74, 2.44, 19.34], [5.29, 3.68, 19.39], [3.72, 2.33, 19.42], [2.16, 0.85, 19.43], [0.82, 2.14, 21.31], [5.23, 0.65, 21.27], [3.64, 5.28, 21.36], [2.24, 0.56, 21.38], [5.22, 3.97, 21.39], [0.8, 5.29, 21.46], [3.62, 2.17, 21.5], [2.26, 3.72, 21.42], [0.77, 2.26, 23.32], [2.31, 0.85, 23.36], [5.16, 3.66, 23.41], [0.52, 5.24, 23.44], [3.94, 2.21, 23.47], [5.19, 0.81, 23.52], [3.83, 5.21, 23.44], [2.29, 3.63, 23.62], [3.65, 2.29, 25.4], [2.2, 0.82, 25.4], [0.81, 5.17, 25.51], [2.23, 3.95, 25.54], [5.17, 0.45, 25.48], [0.85, 2.39, 25.86], [3.64, 5.18, 25.53], [5.26, 3.79, 25.47], [1.77, 4.9, 50.76], [0.82, 2.55, 50.97], [0.8, 0.63, 49.52], [5.04, 2.35, 49.4], [5.32, 4.64, 49.74], [2.98, 1.47, 49.79], [4.92, 0.57, 47.85], [0.89, 2.53, 47.92], [1.9, 5.44, 47.79], [3.82, 3.51, 47.76], [1.96, 3.58, 46.14], [3.78, 5.41, 46.13], [5.86, 4.51, 46.15], [2.85, 1.5, 46.15], [3.81, 3.55, 44.55], [1.93, 5.44, 44.54], [0.83, 2.46, 44.38], [4.92, 0.58, 44.39], [0.82, 0.59, 42.79], [4.94, 2.44, 42.79], [5.85, 4.5, 42.79], [2.87, 1.52, 42.79], [4.92, 0.58, 41.2], [0.83, 2.45, 41.19], [1.93, 5.43, 41.04], [3.82, 3.55, 41.03], [1.95, 3.57, 39.44], [3.79, 5.43, 39.45], [5.86, 4.51, 39.44], [2.88, 1.51, 39.44], [3.81, 3.55, 37.86], [1.93, 5.44, 37.85], [0.83, 2.46, 37.69], [4.92, 0.58, 37.69], [0.82, 0.59, 36.1], [4.94, 2.44, 36.1], [5.85, 4.5, 36.09], [2.87, 1.52, 36.09], [4.92, 0.58, 34.51], [0.83, 2.45, 34.5], [1.93, 5.43, 34.35], [3.82, 3.55, 34.34], [1.96, 3.59, 32.75], [3.78, 5.41, 32.76], [5.85, 4.5, 32.74], [2.88, 1.51, 32.73], [3.83, 3.54, 31.11], [1.89, 5.44, 31.11], [0.88, 2.51, 30.99], [4.89, 0.53, 31.0], [0.73, 0.67, 29.48], [4.98, 2.4, 29.4], [5.91, 4.53, 29.07], [2.96, 1.1, 29.15], [0.51, 1.99, 27.63], [3.4, 3.41, 28.04]], "relaxed_positions_A": [[0.89, 2.08, 6.84], [2.51, 0.97, 6.68], [5.02, 3.64, 6.63], [0.33, 5.12, 6.91], [3.94, 2.14, 7.11], [5.27, 0.81, 7.04], [3.65, 5.22, 6.88], [2.32, 3.66, 7.12], [3.72, 2.32, 8.99], [2.14, 0.74, 8.96], [0.76, 5.15, 8.98], [2.02, 3.76, 9.02], [5.52, 0.72, 9.06], [0.84, 2.29, 9.11], [3.63, 5.14, 9.15], [5.2, 3.75, 9.2], [3.7, 2.26, 11.05], [2.34, 3.82, 11.01], [5.17, 0.67, 11.05], [0.76, 2.0, 11.1], [3.71, 5.43, 11.11], [2.32, 0.7, 11.17], [0.73, 5.32, 11.22], [5.14, 3.83, 11.21], [3.8, 5.13, 13.07], [2.24, 3.65, 13.08], [0.67, 2.3, 13.12], [5.22, 3.53, 13.16], [2.23, 1.01, 13.17], [3.79, 2.3, 13.22], [0.64, 5.15, 13.26], [5.23, 0.73, 13.27], [3.73, 5.22, 15.13], [5.3, 3.83, 15.13], [2.18, 0.68, 15.17], [3.47, 2.25, 15.22], [0.94, 5.23, 15.23], [2.18, 3.81, 15.28], [0.83, 2.24, 15.31], [5.33, 0.67, 15.32], [0.63, 5.31, 17.19], [5.13, 3.74, 17.2], [3.78, 2.17, 17.23], [5.02, 0.75, 17.28], [2.48, 3.73, 17.29], [3.77, 5.29, 17.34], [0.66, 2.15, 17.38], [2.22, 0.76, 17.38], [0.72, 5.24, 19.24], [5.32, 0.83, 19.25], [2.16, 3.68, 19.29], [3.73, 4.97, 19.34], [0.74, 2.44, 19.34], [5.29, 3.68, 19.39], [3.72, 2.33, 19.42], [2.16, 0.85, 19.43], [0.81, 2.14, 21.3], [5.23, 0.66, 21.32], [3.64, 5.28, 21.36], [2.24, 0.55, 21.4], [5.21, 3.97, 21.41], [0.8, 5.29, 21.46], [3.62, 2.15, 21.5], [2.24, 3.71, 21.48], [0.76, 2.25, 23.39], [2.3, 0.84, 23.36], [5.16, 3.66, 23.42], [0.5, 5.25, 23.46], [3.93, 2.22, 23.49], [5.17, 0.8, 23.52], [3.81, 5.22, 23.49], [2.3, 3.63, 23.58], [3.64, 2.29, 25.4], [2.17, 0.81, 25.46], [0.79, 5.18, 25.5], [2.18, 3.94, 25.52], [5.16, 0.5, 25.58], [0.84, 2.39, 25.77], [3.63, 5.15, 25.58], [5.24, 3.78, 25.52], [1.78, 4.92, 50.7], [0.83, 2.57, 50.91], [0.82, 0.65, 49.47], [5.06, 2.37, 49.34], [5.33, 4.66, 49.69], [2.99, 1.49, 49.74], [4.93, 0.59, 47.8], [0.91, 2.56, 47.86], [1.91, 5.47, 47.73], [3.83, 3.53, 47.7], [1.97, 3.61, 46.09], [3.79, 5.44, 46.08], [5.87, 4.53, 46.09], [2.87, 1.52, 46.1], [3.82, 3.58, 44.5], [1.95, 5.46, 44.48], [0.84, 2.48, 44.33], [4.93, 0.6, 44.33], [0.83, 0.61, 42.74], [4.95, 2.46, 42.74], [5.86, 4.52, 42.73], [2.89, 1.54, 42.73], [4.94, 0.6, 41.14], [0.84, 2.47, 41.14], [1.95, 5.46, 40.99], [3.83, 3.57, 40.97], [1.96, 3.59, 39.39], [3.8, 5.45, 39.39], [5.87, 4.53, 39.39], [2.89, 1.53, 39.39], [3.82, 3.58, 37.8], [1.95, 5.46, 37.79], [0.84, 2.48, 37.63], [4.93, 0.6, 37.64], [0.83, 0.61, 36.04], [4.95, 2.46, 36.05], [5.86, 4.52, 36.04], [2.89, 1.54, 36.04], [4.94, 0.6, 34.45], [0.84, 2.47, 34.45], [1.95, 5.46, 34.29], [3.83, 3.57, 34.28], [1.95, 3.59, 32.7], [3.8, 5.44, 32.7], [5.87, 4.53, 32.69], [2.92, 1.53, 32.68], [3.84, 3.57, 31.09], [1.91, 5.45, 31.11], [0.89, 2.51, 30.98], [4.92, 0.55, 30.92], [0.77, 0.71, 29.45], [4.99, 2.46, 29.32], [5.95, 4.56, 29.05], [2.99, 1.13, 29.17], [0.69, 2.16, 27.66], [3.33, 3.42, 28.03]], "largest_force_eV_per_A": 0.076}, "notes_on_the_results": {"warnings": ["Alone, the slab of FeGa₃ has states deep in its gap, as a face that isn't fully reconstructed does. Its bare levels, the dipole and the work may therefore be far from a real surface's, and so may the line-up where the crystals hardly bond."]}, "run_times": ["structure search with the learned potential PET-MAD and D3 (136 atoms): 482 s on 16 vCPUs (AMD EPYC).", "r²SCAN+rVV10 potentials and edges of a bulk crystal in our DFT code, 2 runs (16 to 32 atoms): 7 to 25 s each on 16 vCPUs (AMD EPYC).", "HSE06 band edges of a bulk crystal in our DFT code, 2 runs (16 to 32 atoms): 9 to 13 s each on 60 vCPUs (AMD EPYC).", "r²SCAN+rVV10 relaxation of a slab in our DFT code, 7 runs (56 to 136 atoms): 83 to 3,574 s each on 16 vCPUs (Intel Xeon).", "r²SCAN+rVV10 single point of a slab in our DFT code, 7 runs (56 to 136 atoms): 41 to 286 s each on 16 vCPUs (Intel Xeon)."]}